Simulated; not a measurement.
{"material": "R-3c Ti₂O₃(01-12) on Fm-3m HfO₂(110)", "family": "metals on semiconductors and insulators", "design": {"substrate": "HfO2 Fm-3m", "film": "Ti2O3", "fit": 1}, "method": "One abrupt interface between two stoichiometric slabs in vacuum, at 0 K, with the film strained to the substrate. Indices are on the axes of each space group's standard setting. Each crystal was relaxed beforehand in r²SCAN+rVV10 in VASP. The learned potential PET-MAD ranked its faces and endings, and with D3 chose the arrangement, and but for magnetic metals and some other magnets set the film's thinning and inner displacements and each slab's far face, which DFT holds as they are. r²SCAN+rVV10 in our DFT code (PAW, 480 eV, dipole correction) relaxed up to 6 Å on each side of the interface, and the same atoms of each slab alone, for up to three pairs of endings. The values are those of the pair with the highest work of separation less the cost of its two cuts, which is the potential's less what the bare slabs gain in DFT. Band edges are those of the unstrained bulk crystals in HSE06, plus any spin–orbit shift from r²SCAN in VASP, lined up by the atoms' potentials in each slab's middle, and followed to the interface along any field there.", "check_against_measurements": {"summary": "The barriers were compared with published measurements on 249 pairs, whatever face was measured and with a pair's two barriers related by its measured gap, and were 0.45 eV off for electrons and 0.53 for holes (root mean square), with the largest misses on wide gaps. Their differences between two substrates under one metal beat predicting none, though for electrons only narrowly without the gaps of over 5 eV, but those between two metals on one substrate didn't: they were 0.44 eV off against 0.38, though 70% of those measured at 0.2 eV or more had the right sign. The works were compared with those of 62 pairs, mostly from liquid drops on ceramics or glass and then raised by 28% (the median by which the solid metals' calculated surface energies exceed their liquids' measured surface tensions), and were 0.76 J/m² too high on average, most of all on nitrides, SiC and diamond, and their differences were worse than predicting none (1.04 against 0.54 J/m²). The dipole is unchecked. Where two metals' barriers were calculated to differ by 0.65 eV or more, the measured difference was typically a third of that, so a ranking of metals is the calculation's, and may not hold in real contacts. The 25 electron barriers that were calculated at 0.6 eV or less, with 1.5 eV or more for holes, were 0.5 eV too low on average. About a fifth of the library was added after this comparison: most of its magnets, ordered alloys and semimetals, every crystal of over 24 atoms, and those with Pr, Nd or a noble gas. Eleven electron barriers with those metals, seven of them Cr's, were then 0.77 eV off, or 0.43 without Cr on BN, which was 2.2 eV too low. Three more were stopped unfinished.", "properties": {"electron barrier": {"bar": "missed, with an error in a change of substrate of 0.63 eV, against a bar of 0.40 and 1.31 for predicting no change", "least_change_taken_as_resolved": "0.65 eV"}, "hole barrier": {"bar": "missed, with an error in a change of substrate of 0.80 eV, against a bar of 0.40 and 1.71 for predicting no change", "least_change_taken_as_resolved": "0.8 eV"}}, "failed": {"a barrier's change between two metals on one substrate": "an error of 0.44 eV, against a bar of 0.40 and 0.38 for predicting no change", "work of separation": "an error in a change of 1.04 J/m², against a bar of 0.45 and 0.54 for predicting no change"}}, "known_limit": "Against measurements of liquid metals on crystals with a gap, this method's works of separation did worse than predicting no change. They are those of ideal, clean faces, and can be many times the measured ones, above all on diamond, SiC and nitrides. Our DFT code often warns that a k-mesh, which is shifted off Γ, lacks the crystal's symmetry. For 107 bulk crystals with that warning, the HSE06 gaps were within 0.1 eV of VASP's. Its effect on the slabs is untested.", "warnings": ["Nothing tests how far the two crystals would react in time, or whether this interface could be grown. Other faces, endings or oxygen contents can give very different values."], "substrate": {"formula": "HfO2", "space_group": "Fm-3m", "lattice_lengths_A": [5.038, 5.038, 5.038], "face": "(110)", "cells_in_the_ending": 1, "outer_planes_before_relaxing": "HfO₂, HfO₂ at 1.8 Å", "on_the_relaxed_bare_face": "each element's outermost atom lies at a depth of 0.0 Å for O and 0.3 Å for Hf", "hse06_gap_eV": 5.43, "r2scan_rvv10_gap_without_spin_orbit_coupling_eV": 4.29, "spin_orbit_coupling_included": true, "bare_ionisation_energy_eV": 6.61, "bare_electron_affinity_eV": 1.17}, "film": {"formula": "Ti2O3", "space_group": "R-3c", "lattice_lengths_A": [5.09, 5.09, 13.769], "face": "(01-12)", "cells_in_the_ending": 1, "outer_planes_before_relaxing": "O₂, Ti₂ at 0.5 Å, O₂ at 1.2 Å, Ti₂ at 1.9 Å", "on_the_relaxed_bare_face": "each element's outermost atom lies at a depth of 0.0 Å for O and 0.5 Å for Ti", "note": "The lattice lengths are the unstrained crystal's, and the bare levels the strained film's.", "bare_work_function_eV": 2.88}, "fit": "2 cells of Ti₂O₃(01-12) on 3 of HfO₂(110), with [2-1-10] along [001], in 53.8 Å² and 179 atoms; the film is strained by −1.0% and −1.9% in the plane and +1.4% along its normal", "values": {"electron_barrier_eV": 1.2, "hole_barrier_eV": 4.23, "work_of_separation_J_per_m2": 1.99, "shortest_distance_across_A": 1.87, "interface_dipole_eV": 0.51}, "standard_errors": {}, "definitions": {"electron_barrier_eV": "The substrate's conduction edge less the Fermi level.", "hole_barrier_eV": "The Fermi level less the substrate's valence edge.", "work_of_separation_J_per_m2": "The energy to part the interface into two relaxed slabs, with the film still strained.", "shortest_distance_across_A": "The shortest distance between an atom of the substrate and one of the film.", "interface_dipole_eV": "How far joining raises the film's levels against the substrate's, from where a common vacuum level puts them."}, "search": ["the learned potential PET-MAD, with D3's dispersion, relaxed 32 placings, and has a work of separation of 2.45 J/m² for this one", "HfO₂ ends, before relaxing and in one cell of its face, in HfO₂, HfO₂ at 1.8 Å", "Ti₂O₃ ends, before relaxing and in one cell of its face, in O₂, Ti₂ at 0.5 Å, O₂ at 1.2 Å, Ti₂ at 1.9 Å"], "other_endings": [], "bonding": "shortest distance across 1.87 Å (Ti–O, the film's atom first); contacts within 1.17 times their covalent radii and 0.7 Å of both atoms' shortest: Ti–O 5.6 per nm² at 1.87–2.05 Å, O–Hf 7.4 per nm² at 2.09–2.30 Å, Ti–Hf 1.9 per nm² at 2.97 Å", "structure": {"cell_A": [[0.0, 5.038, 0.0], [-10.687, 0.0, 0.0], [0.0, 0.0, 48.0]], "symbols": "Hf O O Hf O O Hf O O Hf O O Hf O O Hf O O Hf O O Hf O O Hf O O Hf O O Hf O O Hf O O Hf O O Hf O O Hf O O Hf O O Hf O O Hf O O Hf O O Hf O O Hf O O Hf O O Hf O O Hf O O Hf O O Hf O O Hf O O Hf O O Hf O O Hf O O Hf O O Hf O O Hf O O O O Ti Ti O O Ti Ti O O O O Ti Ti O O Ti Ti O O O O Ti Ti O O Ti Ti O O O O Ti Ti O O Ti Ti O O O O Ti Ti O O Ti Ti O O O O Ti Ti O O Ti Ti O O O O Ti Ti O O Ti Ti O O O O Ti Ti O O Ti Ti O O", "substrate_atoms": 99, "positions_from_the_learned_potential_A": [[-3.56, 5.03, 7.46], [-5.34, 1.21, 7.21], [-5.34, 3.82, 7.21], [-5.34, 2.52, 8.86], [-3.56, 3.76, 9.03], [-7.12, 1.26, 9.03], [-7.13, 0.0, 10.88], [-5.34, 1.26, 10.81], [-5.34, 3.78, 10.81], [-5.34, 2.52, 12.6], [-7.12, 3.78, 12.6], [-3.56, 1.26, 12.6], [-7.12, 0.0, 14.38], [-5.34, 1.26, 14.38], [-5.34, 3.78, 14.38], [-5.34, 2.52, 16.16], [-7.12, 3.78, 16.16], [-7.12, 1.26, 16.16], [-7.12, 0.0, 17.94], [-5.34, 1.26, 17.94], [-5.34, 3.78, 17.94], [-5.34, 2.52, 19.72], [-7.12, 3.78, 19.72], [-7.12, 1.26, 19.72], [-7.17, 0.02, 21.46], [-5.11, 1.41, 21.6], [-5.44, 3.87, 21.59], [-5.36, 2.67, 23.34], [-7.27, 3.66, 23.38], [-6.91, 1.15, 23.27], [-7.22, 4.95, 25.0], [-6.21, 1.64, 25.68], [-5.26, 4.1, 24.95], [-10.69, 5.03, 7.46], [-1.78, 1.21, 7.21], [-1.78, 3.82, 7.21], [-1.78, 2.52, 8.86], [-10.69, 3.76, 9.03], [-3.56, 1.26, 9.03], [-3.56, 0.0, 10.88], [-1.78, 1.26, 10.81], [-1.78, 3.78, 10.81], [-1.78, 2.52, 12.6], [-3.56, 3.78, 12.6], [-0.0, 1.26, 12.6], [-3.56, 0.0, 14.38], [-1.78, 1.26, 14.38], [-1.78, 3.78, 14.38], [-1.78, 2.52, 16.16], [-3.56, 3.78, 16.16], [-3.56, 1.26, 16.16], [-3.56, 0.0, 17.94], [-1.78, 1.26, 17.94], [-1.78, 3.78, 17.94], [-1.78, 2.52, 19.72], [-3.56, 3.78, 19.72], [-3.56, 1.26, 19.72], [-3.58, 5.03, 21.38], [-1.96, 1.32, 21.6], [-1.7, 3.81, 21.53], [-1.79, 2.67, 23.27], [-3.54, 3.98, 23.2], [-3.59, 1.59, 23.96], [-3.44, 5.03, 25.12], [-1.48, 1.3, 25.75], [-1.77, 3.9, 24.94], [-7.12, 5.03, 7.46], [-8.91, 1.21, 7.21], [-8.91, 3.82, 7.21], [-8.9, 2.52, 8.86], [-7.12, 3.76, 9.03], [-10.69, 1.26, 9.03], [-0.0, 0.0, 10.88], [-8.91, 1.26, 10.81], [-8.91, 3.78, 10.81], [-8.91, 2.52, 12.6], [0.0, 3.78, 12.6], [-7.12, 1.26, 12.6], [0.0, 0.0, 14.38], [-8.91, 1.26, 14.38], [-8.91, 3.78, 14.38], [-8.91, 2.52, 16.16], [0.0, 3.78, 16.16], [0.0, 1.26, 16.16], [0.0, 0.0, 17.94], [-8.91, 1.26, 17.94], [-8.91, 3.78, 17.94], [-8.91, 2.52, 19.72], [0.0, 3.78, 19.72], [0.0, 1.26, 19.72], [-10.67, 0.0, 21.46], [-8.94, 1.36, 21.62], [-8.9, 3.91, 21.46], [-8.93, 2.44, 23.37], [-10.56, 3.73, 23.32], [-0.22, 1.21, 23.36], [-10.64, 5.02, 25.01], [-8.9, 1.11, 24.86], [-8.99, 3.67, 25.44], [-4.42, 1.85, 40.79], [-1.75, 2.79, 40.79], [-0.04, 3.38, 40.22], [-2.71, 1.26, 40.22], [-1.18, 0.1, 39.7], [-3.85, 4.54, 39.71], [-4.97, 1.08, 38.95], [-2.3, 3.56, 38.95], [-0.49, 2.82, 38.39], [-3.17, 1.83, 38.39], [-2.43, 4.34, 37.05], [-5.1, 0.29, 37.05], [-3.28, 1.02, 36.56], [-0.61, 3.62, 36.56], [-4.36, 2.65, 35.86], [-1.68, 1.99, 35.86], [-2.75, 3.58, 35.13], [-0.08, 1.04, 35.13], [-3.59, 0.28, 34.68], [-0.93, 4.36, 34.67], [-0.12, 1.84, 33.28], [-2.78, 2.81, 33.28], [-0.96, 3.58, 32.82], [-3.64, 1.08, 32.82], [-2.02, 0.15, 32.15], [-4.73, 4.55, 32.11], [-0.43, 1.09, 31.39], [-3.13, 3.57, 31.48], [-1.29, 2.82, 30.94], [-3.99, 1.87, 30.96], [-3.15, 4.49, 29.76], [-0.53, 0.38, 29.51], [-4.07, 1.08, 29.1], [-1.33, 3.65, 29.15], [-5.21, 2.71, 28.34], [-2.52, 2.14, 28.47], [-3.66, 3.81, 28.04], [-1.11, 1.16, 27.55], [-4.32, 0.37, 27.11], [-1.92, 4.44, 27.46], [-9.76, 1.85, 40.79], [-7.09, 2.79, 40.79], [-5.39, 3.38, 40.22], [-8.06, 1.26, 40.22], [-6.52, 0.1, 39.7], [-9.2, 4.54, 39.71], [-10.31, 1.08, 38.95], [-7.64, 3.56, 38.95], [-5.84, 2.82, 38.39], [-8.51, 1.83, 38.39], [-7.77, 4.34, 37.05], [-10.44, 0.29, 37.05], [-8.62, 1.02, 36.56], [-5.95, 3.62, 36.56], [-9.71, 2.65, 35.86], [-7.03, 1.99, 35.86], [-8.1, 3.58, 35.13], [-5.42, 1.04, 35.13], [-8.94, 0.28, 34.68], [-6.28, 4.36, 34.67], [-5.46, 1.84, 33.28], [-8.13, 2.81, 33.28], [-6.31, 3.58, 32.82], [-8.98, 1.08, 32.82], [-7.39, 0.12, 32.08], [-10.06, 4.53, 32.09], [-5.81, 1.1, 31.36], [-8.46, 3.56, 31.33], [-6.62, 2.84, 30.87], [-9.3, 1.83, 30.85], [-8.65, 4.39, 29.46], [-5.9, 0.33, 29.46], [-9.42, 1.09, 28.96], [-6.84, 3.68, 29.09], [-10.52, 2.68, 28.22], [-7.85, 2.1, 28.17], [-8.95, 3.72, 27.47], [-6.18, 1.25, 27.42], [-10.1, 0.25, 27.14], [-7.18, 4.61, 27.14]], "relaxed_positions_A": [[-3.56, 5.03, 7.46], [-5.34, 1.21, 7.21], [-5.34, 3.82, 7.21], [-5.34, 2.52, 8.86], [-3.56, 3.76, 9.03], [-7.12, 1.26, 9.03], [-7.13, 0.0, 10.88], [-5.34, 1.26, 10.81], [-5.34, 3.78, 10.81], [-5.34, 2.52, 12.6], [-7.12, 3.78, 12.6], [-3.56, 1.26, 12.6], [-7.12, 0.0, 14.38], [-5.34, 1.26, 14.38], [-5.34, 3.78, 14.38], [-5.34, 2.52, 16.16], [-7.12, 3.78, 16.16], [-7.12, 1.26, 16.16], [-7.12, 0.0, 17.94], [-5.34, 1.26, 17.94], [-5.34, 3.78, 17.94], [-5.34, 2.52, 19.72], [-7.12, 3.78, 19.72], [-7.12, 1.26, 19.72], [-7.12, 0.04, 21.51], [-5.18, 1.33, 21.53], [-5.43, 3.8, 21.58], [-5.38, 2.7, 23.46], [-7.28, 3.76, 23.34], [-6.94, 1.24, 23.21], [-7.22, 5.04, 24.97], [-6.28, 1.8, 25.55], [-5.26, 4.2, 24.92], [-10.69, 5.03, 7.46], [-1.78, 1.21, 7.21], [-1.78, 3.82, 7.21], [-1.78, 2.52, 8.86], [-10.69, 3.76, 9.03], [-3.56, 1.26, 9.03], [-3.56, 0.0, 10.88], [-1.78, 1.26, 10.81], [-1.78, 3.78, 10.81], [-1.78, 2.52, 12.6], [-3.56, 3.78, 12.6], [0.0, 1.26, 12.6], [-3.56, 0.0, 14.38], [-1.78, 1.26, 14.38], [-1.78, 3.78, 14.38], [-1.78, 2.52, 16.16], [-3.56, 3.78, 16.16], [-3.56, 1.26, 16.16], [-3.56, 0.0, 17.94], [-1.78, 1.26, 17.94], [-1.78, 3.78, 17.94], [-1.78, 2.52, 19.72], [-3.56, 3.78, 19.72], [-3.56, 1.26, 19.72], [-3.59, 5.02, 21.44], [-1.97, 1.29, 21.58], [-1.7, 3.78, 21.51], [-1.81, 2.61, 23.37], [-3.52, 3.96, 23.22], [-3.66, 1.55, 23.9], [-3.35, 5.08, 25.21], [-1.54, 1.42, 25.44], [-1.72, 3.95, 24.89], [-7.12, 5.03, 7.46], [-8.91, 1.21, 7.21], [-8.91, 3.82, 7.21], [-8.9, 2.52, 8.86], [-7.12, 3.76, 9.03], [-10.69, 1.26, 9.03], [-0.0, 0.0, 10.88], [-8.91, 1.26, 10.81], [-8.91, 3.78, 10.81], [-8.91, 2.52, 12.6], [0.0, 3.78, 12.6], [-7.12, 1.26, 12.6], [0.0, 0.0, 14.38], [-8.91, 1.26, 14.38], [-8.91, 3.78, 14.38], [-8.91, 2.52, 16.16], [0.0, 3.78, 16.16], [0.0, 1.26, 16.16], [0.0, 0.0, 17.94], [-8.91, 1.26, 17.94], [-8.91, 3.78, 17.94], [-8.91, 2.52, 19.72], [0.0, 3.78, 19.72], [0.0, 1.26, 19.72], [-10.68, -0.01, 21.5], [-8.92, 1.37, 21.57], [-8.89, 3.91, 21.41], [-8.92, 2.5, 23.34], [-10.55, 3.78, 23.27], [-0.17, 1.26, 23.24], [-10.66, 5.1, 24.94], [-8.91, 1.14, 24.78], [-9.03, 3.7, 25.37], [-4.79, 2.1, 40.65], [-2.12, 3.05, 40.65], [-0.42, 3.64, 40.08], [-3.08, 1.51, 40.08], [-1.55, 0.35, 39.56], [-4.22, 4.8, 39.57], [-5.34, 1.34, 38.81], [-2.67, 3.81, 38.82], [-0.86, 3.07, 38.25], [-3.54, 2.08, 38.25], [-2.8, 4.6, 36.91], [-5.47, 0.55, 36.91], [-3.65, 1.28, 36.42], [-0.98, 3.87, 36.42], [-4.74, 2.9, 35.72], [-2.05, 2.25, 35.73], [-3.12, 3.83, 34.99], [-0.45, 1.3, 34.99], [-3.97, 0.54, 34.54], [-1.3, 4.61, 34.53], [-0.49, 2.09, 33.14], [-3.16, 3.06, 33.14], [-1.33, 3.83, 32.68], [-4.01, 1.34, 32.68], [-2.39, 0.41, 32.0], [-5.09, 4.78, 31.98], [-0.79, 1.34, 31.24], [-3.47, 3.83, 31.32], [-1.65, 3.06, 30.78], [-4.34, 2.12, 30.83], [-3.4, 4.73, 29.58], [-0.81, 0.59, 29.37], [-4.33, 1.34, 28.97], [-1.63, 3.87, 28.92], [-5.47, 2.94, 28.29], [-2.78, 2.29, 28.22], [-3.91, 3.95, 27.9], [-1.25, 1.33, 27.46], [-4.57, 0.53, 27.06], [-2.23, 4.68, 27.18], [-10.13, 2.1, 40.65], [-7.46, 3.05, 40.65], [-5.76, 3.64, 40.08], [-8.43, 1.51, 40.08], [-6.9, 0.35, 39.56], [-9.57, 4.8, 39.57], [-10.69, 1.34, 38.81], [-8.02, 3.81, 38.82], [-6.21, 3.07, 38.25], [-8.88, 2.08, 38.25], [-8.14, 4.6, 36.91], [-10.82, 0.55, 36.91], [-8.99, 1.28, 36.42], [-6.32, 3.87, 36.42], [-10.08, 2.9, 35.72], [-7.4, 2.25, 35.73], [-8.47, 3.83, 34.99], [-5.79, 1.3, 34.99], [-9.31, 0.54, 34.54], [-6.65, 4.61, 34.53], [-5.83, 2.09, 33.14], [-8.5, 3.06, 33.14], [-6.68, 3.83, 32.68], [-9.35, 1.34, 32.68], [-7.76, 0.39, 31.94], [-10.42, 4.77, 31.95], [-6.16, 1.33, 31.22], [-8.83, 3.83, 31.21], [-7.01, 3.07, 30.77], [-9.66, 2.1, 30.74], [-8.89, 4.63, 29.33], [-6.14, 0.54, 29.36], [-9.73, 1.33, 28.84], [-7.1, 3.88, 28.92], [-10.76, 2.93, 28.06], [-8.07, 2.25, 28.09], [-9.11, 3.84, 27.39], [-6.34, 1.42, 27.38], [-10.24, 0.41, 27.01], [-7.33, 4.78, 27.05]], "largest_force_eV_per_A": 0.034}, "run_times": ["structure search with the learned potential PET-MAD and D3 (179 atoms): 536 s on 16 vCPUs (AMD EPYC).", "r²SCAN+rVV10 potentials and edges of a bulk crystal in our DFT code (3 atoms): 7 s on 16 vCPUs (Intel Xeon).", "HSE06 band edges of a bulk crystal in our DFT code (3 atoms): 8 s on 16 vCPUs (Intel Xeon).", "r²SCAN+rVV10 relaxation of a slab in our DFT code, 4 runs (80 to 179 atoms): 72 to 3,720 s each on 16 vCPUs (AMD EPYC, Intel Xeon).", "r²SCAN+rVV10 single point of a slab in our DFT code (179 atoms): 366 s on 60 vCPUs (Intel Xeon).", "r²SCAN+rVV10 single point of a slab in our DFT code, 2 runs (80 to 99 atoms): 66 to 168 s each on 16 vCPUs (AMD EPYC, Intel Xeon)."]}